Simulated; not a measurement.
{"formula": "Mg2Pd5Sb2", "space_group": "P4/mmm", "property": "plasma frequency and Fermi velocity", "method": {"name": "r²SCAN", "program": "The DFT code and BoltzTraP2 26.3.1", "known_error": "In our tests on 28 metals, its plasma frequencies missed the measured ones by 13% in the median and were mostly too high, most of all in the magnets Fe and FeSn, at 1.7 and 2.6 times the measured."}, "notes": ["BoltzTraP2 interpolated the bands from 780 irreducible k-points. The sums over the Fermi surface are at 300 K, without spin–orbit coupling. The plasma frequency is Drude's, unscreened. All electrons are taken to have one mean free path λ, which isn't calculated. Correlations that make electrons heavier are left out."], "structure": {"cell": {"a": 4.228, "c": 9.377}, "sites": [["Mg", "1a", 0, 0, 0], ["Mg", "1b", 0, 0, 0.5], ["Pd", "1c", 0.5, 0.5, 0], ["Pd", "4i", 0, 0.5, 0.1923], ["Sb", "2h", 0.5, 0.5, 0.3522]], "relaxed_in": "r²SCAN", "starting_structure": "a guess, made by putting other elements into a known structure and scaling its cell"}, "values": {"plasma_frequency_eV": 4.3, "rms_fermi_velocity_1e5_m_per_s": 6.57, "resistivity_times_mean_free_path_1e-16_ohm_m2": 18.8, "lowest_plasma_frequency_eV": 4.16, "highest_plasma_frequency_eV": 4.37, "resistivity_times_mean_free_path_along_best_axis_1e-16_ohm_m2": 17.5, "resistivity_times_mean_free_path_along_worst_axis_1e-16_ohm_m2": 22.0}, "ground_state": {"method": "r²SCAN", "program": "dft", "energy_above_hull_meV_per_atom": 228, "magnetic_order": "none"}, "notes_on_the_results": {"notes": ["The plasma frequency is 4.37 eV in the ab plane and 4.16 along c, with a root mean square of 4.30. On their own k-mesh, these sums have 0.31 states per eV and atom at the Fermi level.", "The resistivity times λ is 17.5 × 10⁻¹⁶ Ω m² in the ab plane and 22.0 along c, with a harmonic mean of 18.8."]}, "run_times": {"this_property": ["r²SCAN single point with band energies (9 atoms, 294 k-points, bands at 56 k-points): 15 s on 4 vCPUs (AMD EPYC).", "r²SCAN single point with band energies, 6 runs (9 atoms, 294 k-points): from 9 s (bands at 320 k-points) to 22 s (bands at 780 k-points) on 16 vCPUs, summing to 87 s.", "BoltzTraP2, band interpolation and Boltzmann transport, 4 runs (9 atoms, 7 bands): from 7 s (56 irreducible k-points) to 14 s (780 irreducible k-points) on 4 vCPUs (Intel Xeon), summing to 40 s.", "Together these used 27 vCPU-minutes."]}}